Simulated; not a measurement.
{"property": "ideal tensile strength", "host": "TiN", "host_structure": "rock-salt", "load": "tension along [1 0 0]", "guest": "Hf on 1 of 8 Ti sites", "cell": "Ti7HfN8", "series": ["The ideal strength of rock-salt TiN in tension along [1 0 0], with a guest on 1 of 8 Ti sites", "The ideal strength of rock-salt TiN in tension along [1 0 0], by its share of Hf on Ti sites"], "definition": "The crystal is stretched along [1 0 0], which is z, with its atoms and the other five stresses relaxed. The x axis is along [0 1 0]. The guests form an ordered, neutral superlattice, whether or not so much would dissolve. Its planes of guests can set the peak, so a random solution's strength may be quite different. The ideal strength is the first peak of the true stress against the engineering strain, along a path that keeps the cell's periodicity and the symmetry that the load leaves. It is an upper bound for a crystal with no defects, and real ones usually fail far below it.", "method": "r²SCAN, PBEsol and RPBE each relaxed the crystal and followed its own path, in VASP 6.6.1 (a patched build), in a cell of 16 atoms with 729 k-points and Methfessel–Paxton smearing of 0.2 eV. All values are from plane waves to 600 eV and the PAW datasets Ti_sv_GW, Hf_sv_GW and N_GW_new. Stresses were corrected for the basis's Pulay stress. An optimiser of ours relaxed whatever the load's symmetry leaves free, until what was left should change the stress by about 1% or 0.02 GPa, though a point, even the peak, can be some 6% high where the crystal is about to give way. The highest point was then nudged, within that symmetry, and relaxed again more tightly. A fall of under 2% or 0.12 GPa isn't counted as a peak. The peak is the highest calculated point, so its strain can be off by half a step, and its stress can be about 2% low. The runs had no spin, and at the highest stress a start from parallel moments found no lower state. With no load, the cell was also relaxed from a shake, which found nothing over 0.015 eV lower. The pure host that it's compared with was followed in the same supercell, with only the symmetry of the guest's site, so that it too can give way by a soft phonon that those allow. The pure host's path, on its own usual k-mesh, was tested near its highest stress, and further back if it was unstable there. The test took the phonons by finite displacements (Phonopy), at the 16 wavevectors of a supercell of 32 atoms with 216 k-points, and long waves in every direction from the elastic constants under that stress. It misses instabilities at other wavevectors, and any that has healed by that strain. Wavevectors are in the conventional cell's reciprocal vectors. There is no spin–orbit coupling, zero-point motion or temperature.", "known_errors": "Values of this sort haven't been checked against measurements. In a sample of cases, a finer k-mesh with less smearing moved most peaks by under 1%, but several metals' by up to 7%. Where a curve pauses, the mesh can also decide whether that pause counts as the first peak, and so change the value severalfold. Single points in a second code, our DFT code, on the same structures gave most peak stresses within 2%, and all over 1 GPa within 6%. A metal's first slope is less certain than its peak. In tests of a metal with a guest, the finer mesh moved changes from the pure host of under 20% by up to 2 percentage points, so a smaller change means little.", "peak_stress_GPa": {"r2SCAN": 33.1, "PBEsol": 34.5, "RPBE": 27.4}, "strain_at_the_peak_percent": {"r2SCAN": 13.8, "PBEsol": 13.7, "RPBE": 12.5}, "how_the_path_ends": {"r2SCAN, PBEsol and RPBE": "The stress passes through a smooth peak."}, "earlier_instability": "Whether a distortion that the path forbids sets in earlier wasn't tested. In r²SCAN, in the pure host, the path becomes unstable at about 7.6% strain and 28.1 GPa, which is 83% of its highest stress of 34.1 in its own cell, by a soft phonon at q = (0.5, 0, -0.5). So the guest's cell may not reach its peak either.", "pure_host_peak_stress_on_the_same_k_points_GPa": {"r2SCAN": 34.0, "PBEsol": 35.5, "RPBE": 28.3}, "agreement_on_the_change": "The methods agree on the sign. They span 0.5 percentage points, or 17% of their mean size.", "unstrained_crystal": {"space_group": "Fm-3m (225)", "conventional_cell_to_which_the_indices_refer_as_a_mean_over_the_supercell": {"r2SCAN": {"a_ang": 4.276}, "PBEsol": {"a_ang": 4.249}, "RPBE": {"a_ang": 4.319}}, "volume_that_the_guest_adds_good_to_about_1_r2SCAN_ang3": 4.9, "structure_r2SCAN": {"cell_ang": [[4.276, 4.276, 0.0], [-4.276, 0.0, 4.276], [0.0, -4.276, 4.276]], "atoms_ang": ["N 2.138 2.138 2.138", "Ti 2.138 0.000 2.138", "N 0.000 -2.103 4.276", "Ti 0.000 2.138 2.138", "N -2.103 0.000 4.276", "Ti -2.138 -2.138 4.276", "N 0.000 0.000 6.379", "Ti 2.138 2.138 0.000", "N 0.000 0.000 2.174", "Ti 0.000 -2.138 2.138", "N 2.103 0.000 4.276", "Ti -2.138 0.000 2.138", "N 0.000 2.103 4.276", "Ti 0.000 0.000 4.276", "N -2.138 -2.138 6.415", "Hf 0.000 0.000 0.000"]}}, "path_r2SCAN": {"columns": ["strain_percent", "stress_GPa", "energy_meV_per_atom", "volume_change_percent", "strain_along_x_percent", "strain_along_y_percent", "the_Ti–N_bond_that_stretches_most_ang"], "rows": ["0.0 | 0.0 | 0.0 | 0.0 | 0.0 | 0.0 | 2.103", "1.0 | 5.18 | 1.7 | 0.6 | -0.2 | -0.2 | 2.128", "2.5 | 11.9 | 9.6 | 1.6 | -0.4 | -0.4 | 2.165", "5.0 | 21.0 | 34.8 | 3.3 | -0.8 | -0.8 | 2.229", "7.5 | 27.4 | 71.4 | 5.1 | -1.1 | -1.1 | 2.295", "10.0 | 31.4 | 115.5 | 6.8 | -1.4 | -1.4 | 2.363", "12.5 | 33.0 | 163.3 | 8.5 | -1.8 | -1.8 | 2.431", "13.8 | 33.1 | 187.6 | 9.3 | -2.0 | -2.0 | 2.469", "15.0 | 33.0 | 211.9 | 10.1 | -2.1 | -2.1 | 2.502", "17.5 | 32.3 | 259.6 | 11.8 | -2.4 | -2.4 | 2.576"]}, "path_PBEsol_strain_percent_and_stress_GPa": "0.0 -0.02; 1.0 5.51; 2.5 12.7; 5.0 22.2; 7.5 29.0; 10.0 32.9; 12.5 34.4; 13.7 34.5; 15.0 34.4; 17.5 33.6", "path_RPBE_strain_percent_and_stress_GPa": "0.0 0.0; 1.0 4.52; 2.5 10.4; 5.0 18.1; 7.5 23.5; 10.0 26.5; 12.5 27.4; 15.0 27.2; 17.5 26.4", "at_the_highest_stress_r2SCAN": {"space_group": "I4/mmm (139)", "stresses_xx_yy_zz_yz_xz_xy_GPa_tension_positive": [0.0, 0.0, 33.1, 0.0, 0.0, 0.0], "bonds_in_the_cell_with_their_lengths_unstrained_and_here_ang": ["2 Ti–N: 2.10 to 2.47", "12 Ti–N: 2.14 to 2.43", "2 Hf–N: 2.17 to 2.40", "4 Hf–N: 2.17 to 2.14", "24 Ti–N: 2.14 to 2.10", "4 Ti–N: 2.10 to 2.05"], "structure": {"cell_ang": [[4.193, 4.193, 0.0], [-4.193, 0.0, 4.864], [0.0, -4.193, 4.864]], "atoms_ang": ["N 2.096 2.096 2.432", "Ti 2.096 0.000 2.432", "N 0.000 -2.053 4.864", "Ti 0.000 2.096 2.432", "N -2.053 0.000 4.864", "Ti -2.096 -2.096 4.864", "N 0.000 0.000 7.333", "Ti 2.096 2.096 0.000", "N 0.000 0.000 2.396", "Ti 0.000 -2.096 2.432", "N 2.053 0.000 4.864", "Ti -2.096 0.000 2.432", "N 0.000 2.053 4.864", "Ti 0.000 0.000 4.864", "N -2.096 -2.096 7.297", "Hf 0.000 0.000 0.000"]}}, "run_times": ["r²SCAN relaxation of the crystal, in VASP, 2 runs (2 atoms): 29 to 165 s each on 16 vCPUs (AMD EPYC).", "r²SCAN relaxations of the crystal with its guest, in VASP (16 atoms): 1,892 s on 32 vCPUs (AMD EPYC).", "r²SCAN relaxations along the path, in VASP, 7 runs (16 atoms): 751 to 2,646 s each on 32 vCPUs (AMD EPYC, Intel Xeon).", "r²SCAN relaxations along the path, in VASP (2 atoms): 440 s on 16 vCPUs (AMD EPYC).", "r²SCAN phonons and stiffness of the unstrained crystal, in VASP (32 atoms): 1,745 s on 32 vCPUs (AMD EPYC).", "r²SCAN phonons and stiffness of the strained crystal, in VASP, 3 runs (32 atoms): 2,077 to 3,383 s each on 32 vCPUs (AMD EPYC, Intel Xeon).", "r²SCAN relaxation of the crystal, in VASP (16 atoms): 122 s on 32 vCPUs (AMD EPYC).", "r²SCAN single point at the peak, and a trial of moments, in VASP (16 atoms): 882 s on 32 vCPUs (AMD EPYC).", "PBEsol relaxation of the crystal, in VASP, 2 runs (16 atoms): 198 to 283 s each on 32 vCPUs (AMD EPYC).", "PBEsol relaxations along the path, in VASP, 5 runs (16 atoms): 767 to 1,415 s each on 32 vCPUs (AMD EPYC, Intel Xeon).", "RPBE relaxation of the crystal, in VASP, 2 runs (16 atoms): 113 to 402 s each on 32 vCPUs (AMD EPYC, Intel Xeon).", "RPBE relaxations along the path, in VASP, 5 runs (16 atoms): 593 to 1,544 s each on 32 vCPUs (AMD EPYC, Intel Xeon)."]}